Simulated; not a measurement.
{"film": "amorphous In–Zn oxide (In:Zn = 5:1)", "defect": "two H in an oxygen vacancy", "series": "Pairs of H in oxygen vacancies in amorphous In–Zn oxide (In:Zn = 5:1), from site to site", "method": "Plane-wave PAW DFT in our DFT code, at the one k-point (¼, ¼, ¼) and at the film's own fixed lattice. r²SCAN found the structures, with the middle of a smooth cutoff at 330 eV in the searches and then at 540 eV. HSE06, DD-PBE0 and HISS are single points at those structures, at 510 eV. DD-PBE0 has 1/ε∞ = 0.244 of exact exchange, by the film's calculated ε∞, and HISS is a double range-separated hybrid. An even number of electrons was relaxed without spin, and then tested for a lower magnetic state in r²SCAN, but in the hybrids only at saddles with a narrow gap. \"HSE06, relaxed\" is no single point, but has each structure converged again in HSE06. At each charge DFT relaxed starting structures about the site, and for a full shell that stayed there a learned potential proposed more. The lowest form at the site was taken, which needn't be the lowest in the cell. Where hops were searched, it then settled, step by step, into any lower minimum that it reaches with its electrons kept, either over less than 0.2 eV or, if that minimum is no hop away, by a way no higher than its lowest hop. Values are for the settled form unless they say otherwise. At charge 0 only forms with both H on metals were searched, and others may lie lower. At +2, which was searched less widely, the pair is H₂, or one H on metal with a hydroxyl near it. A hop moves an O or H by over 1.5 Å to another site, or changes what an H is bonded to. It keeps any trapped electrons at every minimum and saddle on its way, and in r²SCAN has a barrier back of at least 0.15 eV. Its barrier is r²SCAN's highest saddle over the start, with no zero-point energy or correction for images. Where it has several, those within 0.1 eV of that one were tested too, and some lower ones, as where its prefactor is large. Its rate adds the waiting time over any of them that lengthens the wait by a quarter or more in some method. An untested one may still be the slowest. A rate is along that one way, and counts no time in any minimum but the start. A hop's end may fall further. A single hop may be undone, so these aren't the activation energies of diffusion. Climbing-image nudged elastic bands (NEBs) ran towards the likeliest neighbouring minima. A saddle was sought at each hump, and any that converged was relaxed down both sides, until saddles, or NEBs with no hump, joined the two ends, or a few rounds had run. The lowest hops found are given, with each sort of end in turn. Rates are from harmonic transition-state theory with quantum modes and no thermal expansion, times Skodje and Truhlar's tunnelling factor for a parabolic barrier. A prefactor is one saddle's rate divided by exp(−barrier/kT), so it includes the zero-point energy, which the barrier leaves out. Every method's rate has r²SCAN's prefactor, in which any other mode within 15 cm⁻¹ of zero counts as 15. The modes are the whole cell's, at the lower cutoff. Structures and charges are r²SCAN's. In, Ga and Zn count as bonded to O within 2.65, 2.35 and 2.5 Å, and to H within 2.45, 2.2 and 2.25. A bond to O is broken or made if it passes that by 0.15 Å on both sides. Coordinates are in Å from the O, the vacant site, the H or the middle of two H.", "film's_making": "The film is modelled by 7 cubic, periodic and stoichiometric cells of 174 atoms, with no surface and no hydrogen of their own. A learned potential cooled each from a melt, at 30 K/ps from 1,900 to 700 K, at no pressure. Most compositions were cooled more slowly, but those like this one then tend to crystallise. 1 more of this film's cells was dropped for beginning to crystallise. r²SCAN relaxed the cells to zero pressure, though a cube keeps a shear stress of about 1 GPa, and aged them: it put a vacancy (neutral, and +2) or a proton at each O, or a hydride beside each metal atom, relaxed, undid that and relaxed again, and kept any form that was over 0.04 eV lower with no O–O or metal–metal bond. A wider search can still find lower ones. A sputtered or ALD film isn't made so, and its structure may differ.", "known_errors": "At 34 sites r²SCAN's search was repeated with twice the effort and another seed. Of their 50 lowest barriers, 37 stayed within 0.05 eV. The rest moved by a median of 24%, and three several-fold, mostly as the defect began in another form. At the full cutoff and with opposite finite differences, 12 hops' r²SCAN prefactors moved by 0.08 of a decade (root mean square; 20%), but the harmonic approximation itself wasn't tested. Converged again in cells eight times as large, in r²SCAN at the lower cutoff, 61 barriers moved by 0.10 eV (root mean square; 12% of their mean), and most where the defect rearranges the film widely. Nine more had saddles whose filled level lay over r²SCAN's conduction edge or within 0.3 eV of it, and at least four of those ionised. Even with their electrons kept at the defect, the nine fell by 25% on average (17% in HSE06 at those structures), and two by over 75%. At the same structures, 31 r²SCAN barriers differed in VASP by 0.05 eV (root mean square; 6%). Against the RPA at the same structures, 36 barriers of defects with H were on average 12% lower in r²SCAN, and 7 to 8% in HSE06 and DD-PBE0, while HISS's scattered by 12%. For 24 of bare vacancies, the root mean square difference was 5% in HSE06 and DD-PBE0, 10% in r²SCAN and 14% in HISS.", "lab_check": "We found no measured barrier or rate that is known to be this defect's, so these values are unchecked. Models of films' anneals and transistors' drift that were built on like calculations have missed their tests against measurements.", "cell": {"atoms": "In60 Zn12 O102", "side_Å": 13.31, "film's_density_g/cm³": 6.63}, "site": "cell 2, site 81 (In3), an O that was chosen at random, apart from its cell's others", "charges": [{"charge": "0", "start": {"vacant_O_site_in_the_perfect_film": {"its_metals_(and_how_many_O_each_has)": "In at 2.09 Å (5 O), In at 2.10 Å (5 O), In at 2.16 Å (6 O)", "Bader_charge_e": -1.29, "electron's_potential_energy_over_the_mean_at_O_eV": -0.1}, "hydrogen_is": "two H on metals", "hydrogen": [{"nearest_O_Å": 2.416, "its_metals": "In at 1.83 Å (4 O), In at 2.06 Å (5 O), In at 2.10 Å (4 O)", "other_H_Å": 2.293, "Bader_charge_e": -0.5}, {"nearest_O_Å": 2.524, "its_metals": "In at 1.98 Å (4 O), In at 2.01 Å (5 O), In at 2.34 Å (5 O)", "other_H_Å": 2.293, "Bader_charge_e": -0.51}]}, "search": "31 relaxations at neighbouring places, 23 NEBs and 26 saddles", "ionising": "It can give electrons to the conduction band, as it becomes one H on metal and a hydroxyl. In r²SCAN the lowest such way found has its top 0.86 eV over the start. That is only an upper bound, and has no rate, since the band lies well over its true edge at this k-point.", "hops": [{"hop": "H moves among the metals", "saddles_on_the_way": 1, "H_moves_Å": [1.33, 2.78], "film's_change": {"furthest_move": "O by 0.88 Å", "move_over_0.5_Å": "2 O and 1 In", "bonds_broken": "1 In–O", "bonds_made": "1 In–O and 1 Zn–O"}, "saddle": {"its_unstable_mode_moves_most": "H", "hydrogen": [{"nearest_O_Å": 2.604, "its_metals": "In at 1.86 Å (4 O), In at 1.86 Å (4 O)", "other_H_Å": 2.383, "Bader_charge_e": -0.48}, {"nearest_O_Å": 2.321, "its_metals": "In at 2.12 Å (5 O), In at 2.17 Å (5 O), In at 2.22 Å (4 O)", "other_H_Å": 2.383, "Bader_charge_e": -0.52}], "atoms_within_3.5_Å_of_the_moving_H_xyz": "H 0.00 0.00 0.00; In 0.56 1.67 -1.18; In -1.57 -1.20 -0.90; In 0.77 -1.19 1.71; O 1.14 1.80 0.93; H 1.84 -1.50 0.23; O -1.08 -1.99 0.96; O -0.94 0.43 -2.25; In -1.44 1.46 1.52; O -2.77 0.45 -0.13; O -1.15 2.63 -0.39; O -0.34 0.07 2.92; In 3.01 0.83 0.74; O -0.38 -2.47 -2.19", "imaginary_wavenumber_cm⁻¹": 195}, "end": {"hydrogen_is": "two H on metals", "hydrogen": [{"nearest_O_Å": 2.687, "its_metals": "In at 1.95 Å (4 O), In at 1.96 Å (4 O), In at 2.39 Å (5 O)", "other_H_Å": 2.73, "Bader_charge_e": -0.49}, {"nearest_O_Å": 2.268, "its_metals": "In at 1.76 Å (6 O), In at 2.24 Å (5 O), In at 2.44 Å (4 O)", "other_H_Å": 2.73, "Bader_charge_e": -0.42}]}, "end_over_the_start_eV": {"r²SCAN": 0.17, "HSE06": 0.18, "DD-PBE0": 0.18, "HISS": 0.24}, "barrier_eV": {"r²SCAN": 0.53, "HSE06": 0.56, "DD-PBE0": 0.55, "HISS": 0.68, "HSE06, relaxed": 0.56}, "barrier's_range_across_methods": {"eV": 0.16, "percent_of_their_mean": 27}, "zero-point_change_eV": -0.08, "rates": {"100 °C": {"prefactor_THz": 410.0, "log10_of_the_rate_per_second": {"r²SCAN": 7.5, "HSE06": 7.1, "DD-PBE0": 7.1, "HISS": 5.4, "HSE06, relaxed": 7.1}, "range_in_decades": 2.1, "H's_rate_over_D's": 1.6}, "250 °C": {"prefactor_THz": 290.0, "log10_of_the_rate_per_second": {"r²SCAN": 9.4, "HSE06": 9.1, "DD-PBE0": 9.1, "HISS": 7.9, "HSE06, relaxed": 9.1}, "range_in_decades": 1.5, "H's_rate_over_D's": 1.4}, "400 °C": {"prefactor_THz": 250.0, "log10_of_the_rate_per_second": {"r²SCAN": 10.5, "HSE06": 10.2, "DD-PBE0": 10.2, "HISS": 9.3, "HSE06, relaxed": 10.2}, "range_in_decades": 1.2, "H's_rate_over_D's": 1.3}}, "notes": ["At the end, relaxing in HSE06 led to another structure, with a move of 0.5 Å, so that has no value."]}, {"hop": "from two H on metals to H₂", "saddles_on_the_way": 1, "H_moves_Å": [2.47, 1.38], "film's_change": {"furthest_move": "In by 0.34 Å"}, "saddle": {"its_unstable_mode_moves_most": "H", "hydrogen": [{"nearest_O_Å": 2.714, "its_metals": "In at 2.02 Å (4 O), In at 2.09 Å (4 O)", "other_H_Å": 1.084, "Bader_charge_e": -0.26}, {"nearest_O_Å": 2.463, "its_metals": "In at 1.82 Å (5 O)", "other_H_Å": 1.084, "Bader_charge_e": -0.29}], "atoms_within_3.5_Å_of_the_moving_H_xyz": "H 0.00 0.00 0.00; H -0.38 0.69 -0.75; In -0.36 -0.54 1.91; In 1.48 -1.06 -1.02; In 1.64 1.60 0.96; O -0.32 2.44 1.15; In -0.80 2.43 -1.04; O -2.27 -1.20 1.06; O 0.58 -0.36 -2.76; O 2.90 0.05 0.04; O 1.24 0.66 2.82; O -1.76 -1.78 -2.01; In -3.08 -0.58 -0.74; O 1.63 2.70 -0.99; O -2.45 1.07 -2.04; O 1.20 -3.09 -0.54", "imaginary_wavenumber_cm⁻¹": 951}, "end": {"hydrogen_is": "H₂", "hydrogen": [{"nearest_O_Å": 2.421, "its_metals": "In at 2.40 Å (5 O), In at 2.41 Å (4 O), In at 2.41 Å (4 O)", "other_H_Å": 0.759, "Bader_charge_e": -0.13}, {"nearest_O_Å": 1.805, "its_metals": "In at 2.19 Å (5 O), In at 2.43 Å (5 O)", "other_H_Å": 0.759, "Bader_charge_e": 0.02}], "trapped_electrons": {"of_the_highest_filled_level": "In with 4 O has 14% (and gains 0.54 e), In with 4 O has 11% (and gains 0.41 e)", "closest_of_those_metals": "In–In at 3.23 Å, against 3.72 in the perfect film"}}, "end_over_the_start_eV": {"r²SCAN": 0.36, "HSE06": 0.39, "DD-PBE0": 0.39, "HISS": 0.59}, "barrier_eV": {"r²SCAN": 1.04, "HSE06": 1.13, "DD-PBE0": 1.14, "HISS": 1.38, "HSE06, relaxed": 1.13}, "barrier's_range_across_methods": {"eV": 0.34, "percent_of_their_mean": 29}, "zero-point_change_eV": -0.1, "rates": {"100 °C": {"prefactor_THz": 430.0, "log10_of_the_rate_per_second": {"HSE06": -0.7, "DD-PBE0": -0.8, "HISS": -3.9, "HSE06, relaxed": -0.7}, "range_in_decades": 3.3, "H's_rate_over_D's": 2.6}, "250 °C": {"prefactor_THz": 200.0, "log10_of_the_rate_per_second": {"HSE06": 3.4, "DD-PBE0": 3.3, "HISS": 1.0, "HSE06, relaxed": 3.4}, "range_in_decades": 2.3, "H's_rate_over_D's": 1.9}, "400 °C": {"prefactor_THz": 140.0, "log10_of_the_rate_per_second": {"HSE06": 5.7, "DD-PBE0": 5.6, "HISS": 3.8, "HSE06, relaxed": 5.7}, "range_in_decades": 1.8, "H's_rate_over_D's": 1.7}}, "notes": ["At the saddle, in r²SCAN, the highest filled level lies over the conduction edge or within 0.3 eV of it, so in a larger cell the band may take its electrons.", "At the end, in r²SCAN, the highest filled level lies over the conduction edge or within 0.3 eV of it, so in a larger cell the band may take its electrons.", "At the end, relaxing in HSE06 led to another structure, with a move of 1.4 Å, so that has no value."]}, {"hop": "from two H on metals to one H on metal and a hydroxyl", "saddles_on_the_way": 1, "H_moves_Å": [1.45, 0.87], "film's_change": {"furthest_move": "In by 1.13 Å", "move_over_0.5_Å": "2 In, 6 O and 1 Zn", "bonds_broken": "5 In–O and 1 Zn–O", "bonds_made": "4 In–O and 1 Zn–O"}, "saddle": {"its_unstable_mode_moves_most": "H", "hydrogen": [{"nearest_O_Å": 1.43, "next_O_Å": 2.52, "between_those_O_Å": 3.05, "nearest_O's_metals": "In at 2.13 Å (5 O), In at 2.16 Å (6 O), In at 2.31 Å (4 O)", "its_metals": "In at 1.97 Å (4 O), In at 2.08 Å (4 O)", "other_H_Å": 2.55, "Bader_charge_e": -0.1}, {"nearest_O_Å": 2.456, "its_metals": "In at 1.89 Å (4 O), In at 1.92 Å (5 O), In at 2.42 Å (5 O)", "other_H_Å": 2.55, "Bader_charge_e": -0.5}], "atoms_within_3.5_Å_of_the_moving_H_xyz": "H 0.00 0.00 0.00; O 1.10 0.59 -0.69; In -1.62 0.30 1.08; In -0.68 -0.14 -1.96; In -0.34 -2.44 0.51; In 0.37 2.49 -0.03; O -0.09 1.66 1.90; H -1.33 1.58 -1.50; O 1.49 -1.74 1.33; O -0.11 -2.17 -1.60; In 2.83 -0.16 0.38; O -1.66 -1.61 1.94", "imaginary_wavenumber_cm⁻¹": 1240}, "end": {"hydrogen_is": "one H on metal and a hydroxyl", "hydrogen": [{"nearest_O_Å": 0.97, "next_O_Å": 2.35, "between_those_O_Å": 3.01, "nearest_O's_metals": "In at 2.17 Å (5 O), In at 2.19 Å (6 O)", "other_H_Å": 3.124, "Bader_charge_e": 0.54}, {"nearest_O_Å": 2.418, "its_metals": "In at 1.83 Å (4 O), In at 2.09 Å (3 O), In at 2.38 Å (5 O)", "other_H_Å": 3.124, "Bader_charge_e": -0.47}], "trapped_electrons": {"of_the_highest_filled_level": "In with 4 O has 13% (and gains 0.55 e), In with 3 O has 12% (and gains 0.61 e)", "closest_of_those_metals": "In–In at 2.80 Å, against 3.72 in the perfect film"}}, "end_over_the_start_eV": {"r²SCAN": -0.06, "HSE06": -0.18, "DD-PBE0": -0.18, "HISS": 0.0, "HSE06, relaxed": -0.22}, "barrier_eV": {"r²SCAN": 1.15, "HSE06": 1.18, "DD-PBE0": 1.19, "HISS": 1.46, "HSE06, relaxed": 1.16}, "barrier's_range_across_methods": {"eV": 0.31, "percent_of_their_mean": 25}, "zero-point_change_eV": -0.09, "rates": {"100 °C": {"prefactor_THz": 1100.0, "log10_of_the_rate_per_second": {"HSE06": -0.9, "DD-PBE0": -1.0, "HISS": -4.7, "HSE06, relaxed": -0.7}, "range_in_decades": 4.0, "H's_rate_over_D's": 3.4}, "250 °C": {"prefactor_THz": 350.0, "log10_of_the_rate_per_second": {"HSE06": 3.2, "DD-PBE0": 3.1, "HISS": 0.5, "HSE06, relaxed": 3.3}, "range_in_decades": 2.8, "H's_rate_over_D's": 2.0}, "400 °C": {"prefactor_THz": 230.0, "log10_of_the_rate_per_second": {"HSE06": 5.5, "DD-PBE0": 5.5, "HISS": 3.5, "HSE06, relaxed": 5.7}, "range_in_decades": 2.2, "H's_rate_over_D's": 1.7}}, "notes": ["At the saddle, in r²SCAN, the highest filled level lies over the conduction edge or within 0.3 eV of it, so in a larger cell the band may take its electrons.", "At the end, in r²SCAN, the highest filled level lies over the conduction edge or within 0.3 eV of it, so in a larger cell the band may take its electrons."]}]}], "note_on_the_runs": "A run of rough relaxations has up to four, with the time of all and the steps of the longest.", "run_times": ["rough r²SCAN relaxations of a search, in our DFT code, 8 runs (175 atoms): 495 to 850 s each on 4 vCPUs (AMD EPYC).", "rough r²SCAN bands, with their saddles and descents, in our DFT code, 15 runs (175 atoms): 141 to 6,670 s each on 8 vCPUs (AMD EPYC, Intel Xeon).", "rough r²SCAN bands, with their saddles and descents, in our DFT code, 8 runs (175 atoms): 195 to 4,664 s each on 4 vCPUs (AMD EPYC, Intel Xeon).", "r²SCAN saddle search and single point, in our DFT code, 4 runs (175 atoms): 298 to 491 s each on 8 vCPUs (AMD EPYC).", "single points in HSE06, DD-PBE0, HISS, with the search for lower states, in our DFT code, 6 runs (175 atoms): 43 to 138 s each on one H100.", "HSE06 saddle search and single point, in our DFT code, 3 runs (175 atoms): 32 to 53 s each on one H100.", "r²SCAN relaxation and single point, in our DFT code, 3 runs (175 atoms): 426 to 485 s each on 8 vCPUs (AMD EPYC, Intel Xeon).", "HSE06 relaxation and single point, in our DFT code, 3 runs (175 atoms): 26 to 38 s each on one H100.", "the whole cell's rough r²SCAN force constants, by finite differences, in our DFT code, 4 runs (175 atoms): 215 to 231 s each on one H100."]}